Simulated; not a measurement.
{"property": "nucleation of a metal on a surface: a small cluster, flat against heaped", "metal": "Au", "atoms": 6, "substrate": "monolayer h-BN", "series": ["Au clusters on monolayer h-BN, by the number of atoms", "Clusters of 6 atoms on monolayer h-BN, by the metal", "Clusters of 6 Au atoms, by the substrate"], "slab": "It's one free-standing layer. Its cell has 50 atoms.", "method": "Plane-wave PAW DFT, with a dipole correction, a 2×2 k-mesh and 0.03 eV of Gaussian smearing, from which the energies are extrapolated to none. r²SCAN+rVV10 (cutoff 510 eV) chose the structures. PBEsol (510 eV) and rev-vdW-DF2 (510 eV) relaxed those again wherever they give a value, with no wider search. Each of these has its own lattice constant. HSE06+D3(BJ) (510 eV) gives single points on r²SCAN+rVV10's structures. In the DFT code each final energy had a search for lower electronic states with collinear spins, which doesn't try every magnetic order. There is no spin–orbit, zero-point or thermal term, and no vibrations were calculated. The free atom is in each method's lowest state, which needn't be the real atom's.", "search": "The learned potentials PET-MAD-S v1.6.0 and PET-OMat-S v1.0.0 (with D3) and a third one relaxed 490 random, grown and altered starts, and any that split or came within 4.3 Å of its periodic image was dropped. r²SCAN+rVV10 at 450 eV on a 1×1 k-mesh shifted off Γ began to relax 22 of their low structures, and went on with 8, of which 4 had the full settings. A potential also chose some of the relaxations' steps, but every structure here ends on DFT's own forces (at most 0.06 eV/Å, or 0.08 in the other relaxed methods).", "definitions": "A cluster is heaped if an atom sits on top of others, or stands over 1.2 Å above one and clearly further from the slab, so an upright one counts. Any other is called flat, and can be tilted, puckered or even three-dimensional. Either may be a saddle. One under which a bond of the slab has parted counts apart, as reacted. Reactions, alloying and defects weren't searched for. But for their difference, the energies are of the lower of flat and heaped, and a positive binding is a gain.", "known_errors": "This method missed our own marks against measurements. In r²SCAN+rVV10, dimers' binding on metals had a median error of 47% (0.09 eV; always guessing the measured median gives 34%), too strong in 6 of 14, with the right sign in 10 of 11 changes over 0.1 eV. Lone atoms' binding, nearly all on metals, had a median error of 26% (0.53 eV; always guessing the measured median gives 15%), too strong in 21 of 26, with the right sign in 48 of 62 changes over 0.1 eV. Whether the flat cluster of six is the lower gave the observed wetting in 50 of 59 pairs, and wrongly said 'wets' in 9 and 'does not wet' in 0, while guessing that metals alone are wetted gets 50. No nitride, silica or passivated face was among these. A search of twice the effort from another seed, on 25 random pairs of this sort, ended over 0.1 eV lower for 8 of 129 structures and as much higher for 1 (by at most 1.2 eV, or 11% of that one's binding against free atoms). It found 6 forms that the first hadn't, and missed 3. With a denser mesh (and a metal one layer thicker) or a wider sheet, the binding per atom of 12 clusters of four against free atoms moved by at most 0.09 eV (2%). Heaped less flat moved by at most 0.11 eV (10% of its mean size), but for one case whose new search missed the lowest heap, by 2.0 eV.", "energies_eV": {"heaped less flat, for the whole cluster (positive if flat is lower)": {"r²SCAN+rVV10": 0.12, "PBEsol": -0.29, "rev-vdW-DF2": 0.12, "HSE06+D3(BJ)": 0.32}, "binding per atom, against lone adatoms": {"r²SCAN+rVV10": 1.82, "PBEsol": 1.92, "rev-vdW-DF2": 1.74, "HSE06+D3(BJ)": 1.77}, "binding of the last atom, against a lone adatom": {"r²SCAN+rVV10": 3.08, "PBEsol": 3.25, "rev-vdW-DF2": 2.93}, "energy per atom over the bulk metal": {"r²SCAN+rVV10": 1.46, "PBEsol": 1.41, "rev-vdW-DF2": 1.25}, "binding per atom, against free atoms": {"r²SCAN+rVV10": 2.36, "PBEsol": 2.33, "rev-vdW-DF2": 2.12, "HSE06+D3(BJ)": 2.09}, "binding against two clusters, of 4 and 2 atoms": {"r²SCAN+rVV10": 2.23, "PBEsol": 2.07, "rev-vdW-DF2": 1.9, "HSE06+D3(BJ)": 2.2}, "binding against two clusters, of 3 and 3 atoms": {"r²SCAN+rVV10": 3.61, "PBEsol": 3.48, "rev-vdW-DF2": 3.35}}, "agreement_on_the_sign": {"heaped less flat, for the whole cluster (positive if flat is lower)": "the DFT methods disagree", "binding per atom, against lone adatoms": "all 4 DFT methods agree"}, "structures_in_r²SCAN+rVV10": {"surface_cell_ang": [[12.5, 0.0], [6.25, 10.82]], "flat": {"shape": "planar", "raised_atoms": 0, "distances_between_neighbours_ang": [2.6, 2.6, 2.6, 2.6, 2.6, 2.6, 2.76, 2.76, 2.76], "each_atom's_nearest_in_the_slab_ang": ["B 3.07, N 3.34, N 3.35, N 3.52", "B 3.24", "B 3.24", "B 3.07, N 3.34, N 3.36, N 3.52", "B 3.24", "B 3.07, N 3.34, N 3.35, N 3.52"], "heights_over_the_clean_slab's_highest_atom_but_H_ang": [3.03, 3.14, 3.14, 3.03, 3.14, 3.03], "largest_move_of_a_slab_atom_but_H_ang": 0.13, "bader_charge_e": -0.01, "atoms'_Hirshfeld_moments_muB": [0.0, 0.0, 0.0, 0.0, 0.0, 0.0], "moment_of_the_cell_muB": 0.0, "highest_filled_and_lowest_empty_level_on_the_mesh_from_the_vacuum_eV": [-6.08, -3.86], "binding_within_the_cluster_lifted_off_and_frozen_eV": 12.88, "binding_of_that_frozen_cluster_to_the_slab_eV": 1.25, "distance_to_its_periodic_image_ang": 7.3, "atoms_from_its_middle_ang": ["Au -0.02 2.99 -0.05", "Au 0.01 -1.59 0.05", "Au -1.38 0.79 0.05", "Au -2.58 -1.52 -0.05", "Au 1.37 0.81 0.05", "Au 2.60 -1.48 -0.05"], "nearest_slab_atoms_ang": ["B -0.01 2.89 -3.12", "B -2.50 -1.44 -3.12", "B 2.49 -1.44 -3.12", "B -1.25 0.72 -3.18", "B 1.24 0.72 -3.18", "B -0.01 -1.44 -3.18", "N -2.50 -2.88 -3.10", "N -1.26 3.61 -3.09", "N 3.75 -0.72 -3.10", "N 1.24 3.61 -3.10", "N 2.49 -2.88 -3.10", "N -3.76 -0.72 -3.09", "N -0.01 -2.88 -3.13", "N 2.49 1.45 -3.13", "N -2.51 1.45 -3.13", "N -0.01 1.45 -3.21", "N -1.26 -0.72 -3.21", "N 1.24 -0.72 -3.21"]}, "heaped": {"shape": "planar", "raised_atoms": 3, "distances_between_neighbours_ang": [2.59, 2.59, 2.59, 2.59, 2.63, 2.63, 2.69, 2.7, 2.87], "each_atom's_nearest_in_the_slab_ang": ["B 5.16", "N 2.62, B 2.90, B 2.94", "B 2.87, N 3.09, N 3.11", "B 5.04", "B 7.26", "N 2.65, B 2.81"], "heights_over_the_clean_slab's_highest_atom_but_H_ang": [4.93, 2.62, 2.65, 4.93, 7.08, 2.62], "largest_move_of_a_slab_atom_but_H_ang": 0.19, "bader_charge_e": -0.11, "atoms'_Hirshfeld_moments_muB": [0.0, 0.0, 0.0, 0.0, 0.0, 0.0], "moment_of_the_cell_muB": 0.0, "highest_filled_and_lowest_empty_level_on_the_mesh_from_the_vacuum_eV": [-5.79, -3.56], "binding_within_the_cluster_lifted_off_and_frozen_eV": 12.85, "binding_of_that_frozen_cluster_to_the_slab_eV": 1.16, "distance_to_its_periodic_image_ang": 7.7, "atoms_from_its_middle_ang": ["Au 1.09 -0.94 0.79", "Au 2.00 -1.69 -1.52", "Au -0.02 -0.03 -1.49", "Au -1.09 0.94 0.79", "Au -0.01 -0.01 2.94", "Au -1.98 1.73 -1.51"], "nearest_slab_atoms_ang": ["N 2.51 -2.08 -4.06", "N -2.49 2.24 -4.07", "B -1.23 1.52 -4.21", "B 0.01 -0.64 -4.29", "B 2.51 -0.63 -4.17", "B 1.25 -2.81 -4.13", "N -1.24 0.08 -4.33", "N 1.26 0.08 -4.32", "B -3.75 1.52 -4.09", "B -2.49 3.70 -4.05", "B 3.77 -2.81 -4.04"]}}, "states_in_HSE06+D3(BJ)": {"flat": {"moment_of_the_cell_muB": 0.0, "highest_filled_and_lowest_empty_level_on_the_mesh_from_the_vacuum_eV": [-6.43, -3.51]}, "heaped": {"moment_of_the_cell_muB": 0.0, "highest_filled_and_lowest_empty_level_on_the_mesh_from_the_vacuum_eV": [-6.18, -3.22]}, "clean slab": {"band_edges_from_the_vacuum_on_a_3x3_mesh_through_Gamma_eV": [-6.57, -0.9]}, "D3's_part_of_heaped_less_flat_which_can_jump_with_coordination_eV": 0.48}, "beyond_DFT": "RPA single points on r²SCAN+rVV10's structures put the heaped cluster +0.15 eV from the flat one. They take PBEsol's orbitals without spin, a cutoff of 570 eV, a screening cutoff of 300 eV and the same k-mesh, and their convergence in those wasn't tested.", "lone_adatom": {"binding_against_the_free_atom_eV": {"r²SCAN+rVV10": 0.54, "PBEsol": 0.41, "rev-vdW-DF2": 0.38, "HSE06+D3(BJ)": 0.32}, "in_r²SCAN+rVV10": {"each_atom's_nearest_in_the_slab_ang": ["N 2.39"], "heights_over_the_clean_slab's_highest_atom_but_H_ang": [2.45], "largest_move_of_a_slab_atom_but_H_ang": 0.07, "bader_charge_e": -0.11, "atoms'_Hirshfeld_moments_muB": [0.8], "moment_of_the_cell_muB": 1.0, "highest_filled_and_lowest_empty_level_on_the_mesh_from_the_vacuum_eV": [-5.45, -4.03]}}, "free_atom's_unpaired_electrons": {"r²SCAN+rVV10": 1.0, "PBEsol": 1.0, "rev-vdW-DF2": 1.0, "HSE06+D3(BJ)": 1.0}, "bulk_metal_cohesive_energy_eV": {"r²SCAN+rVV10": 3.82, "PBEsol": 3.73, "rev-vdW-DF2": 3.37}, "clean_slab_in_r²SCAN+rVV10": {"band_edges_from_the_vacuum_on_a_3x3_mesh_through_Gamma_eV": [-6.04, -0.84]}, "other_runs": "Those of the lone adatom, the clean slab and the other references are in this pair's record of two atoms, and each smaller cluster's in its own.", "run_times": ["relaxations with a learned potential, and not DFT, 5 runs (56 atoms): 1 to 20 s each on one shared H100.", "search for a cluster's structures on the learned potential PET-MAD-S v1.6.0 (56 atoms): 326 s on 8 vCPUs (AMD EPYC).", "search for a cluster's structures on the learned potential PET-OMat-S v1.0.0 (56 atoms): 293 s on 8 vCPUs (AMD EPYC).", "r²SCAN+rVV10 points of a first look at a cluster, in the DFT code, 6 runs (56 atoms): 32 to 49 s each on 8 vCPUs (AMD EPYC).", "r²SCAN+rVV10 points of a first look at a cluster (first steps chosen on PET-MAD-S v1.6.0, corrected to them), in the DFT code, 8 runs (56 atoms): 39 to 69 s each on 8 vCPUs (AMD EPYC).", "r²SCAN+rVV10 points of a first look at a cluster (first steps chosen on PET-OMat-S v1.0.0, corrected to them), in the DFT code, 8 runs (56 atoms): 44 to 65 s each on 8 vCPUs (AMD EPYC).", "r²SCAN+rVV10 points that relax a cluster (first steps chosen on PET-OMat-S v1.0.0, corrected to them), in the DFT code, 2 runs (56 atoms): 29 to 35 s each on 8 vCPUs (AMD EPYC).", "r²SCAN+rVV10 points that relax a cluster (first steps chosen on PET-MAD-S v1.6.0, corrected to them), in the DFT code (56 atoms): 33 s on 8 vCPUs (AMD EPYC).", "r²SCAN+rVV10 points that relax a cluster, with the search for lower states, in the DFT code, 2 runs (56 atoms): 75 to 107 s each on 16 vCPUs (AMD EPYC).", "r²SCAN+rVV10 points that relax a cluster, with the search for lower states (first steps chosen on PET-MAD-S v1.6.0, corrected to them), in the DFT code (56 atoms): 99 s on 16 vCPUs (AMD EPYC).", "r²SCAN+rVV10 points that relax a cluster, with the search for lower states (first steps chosen on PET-OMat-S v1.0.0, corrected to them), in the DFT code (56 atoms): 119 s on 16 vCPUs (AMD EPYC).", "PBEsol points that relax a cluster, with the search for lower states, in the DFT code (56 atoms): 39 s on 16 vCPUs (AMD EPYC).", "rev-vdW-DF2 points that relax a cluster, with the search for lower states, in the DFT code (56 atoms): 70 s on 16 vCPUs (AMD EPYC).", "HSE06+D3(BJ) single point of a cluster on its slab, with the search for lower states, in the DFT code, 2 runs (56 atoms): 24 to 28 s each on one H200.", "r²SCAN+rVV10 single points of a cluster lifted off its slab, with the search for lower states, in the DFT code, 2 runs (6 atoms): 33 to 46 s each on 8 vCPUs (AMD EPYC).", "PBEsol points that relax a cluster, with the search for lower states (first steps chosen on PET-MAD-S v1.6.0, corrected to them), in the DFT code (56 atoms): 83 s on 16 vCPUs (AMD EPYC).", "rev-vdW-DF2 points that relax a cluster, with the search for lower states (first steps chosen on PET-MAD-S v1.6.0, corrected to them), in the DFT code (56 atoms): 58 s on 16 vCPUs (AMD EPYC).", "RPA single points on PBEsol's orbitals in the DFT code (56 atoms): 431 s on one H200."]}